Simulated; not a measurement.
{"formula": "Li2SiAs2", "space_group": "Ibam", "property": "effective masses", "method": {"name": "r²SCAN without spin–orbit coupling or phonons, as the bare bands' conductivity masses, averaged over each edge's carriers at 300 K", "program": "The DFT code and BoltzTraP2 26.3.1", "known_error": "In our tests against HSE06 with spin–orbit coupling, r²SCAN's mean masses were 8% off for the electrons of 12 semiconductors and 13% off for the holes of nine, which were mostly too light."}, "notes": ["A carrier's mass is the harmonic mean over directions.", "The distance to the next band is the least at one k-point, among the states within 0.1 eV of the edge.", "Coordinates of k are in the reciprocal axes of the conventional cell."], "structure": {"cell": {"a": 6.526, "b": 9.863, "c": 6.225}, "sites": [["Li", "8j", 0.1155, 0.3703, 0], ["Si", "4a", 0, 0, 0.25], ["As", "8j", 0.2094, 0.1165, 0]], "relaxed_in": "r²SCAN", "starting_structure": "a guess, made by putting other elements into another crystal's structure, and relaxing or resizing it with learned potentials"}, "values": {"electron_mass_mₑ": 0.4, "electron_masses_by_direction_mₑ": {"along a": 0.33, "along b": 0.43, "along c": 0.46}, "electron_density_of_states_mass_mₑ": 0.4, "effective_density_of_conduction_states_at_300_K_per_cm3": 6.3e+18, "conduction_bottom_at": "zone-boundary point k = (0, 1, 0)", "distance_to_the_next_conduction_band_eV": 2.14, "hole_mass_mₑ": 0.95, "hole_masses_by_direction_mₑ": {"along a": 0.74, "along c": 0.97, "along b": 1.3}, "hole_density_of_states_mass_mₑ": 1.4, "effective_density_of_valence_states_at_300_K_per_cm3": 4.1e+19, "valence_top_at": "Γ", "distance_to_the_next_valence_band_eV": 0.08}, "ground_state": {"method": "r²SCAN", "program": "dft", "energy_above_hull_meV_per_atom": 48, "magnetic_order": "none"}, "notes_on_the_results": {"notes": ["The remaining notes are on the crystal's structure and ground state.", "The crystal lies 48 meV per atom above another structure of this formula, one from our own calculations in space group P2_12_12_1.", "At its size, the gap in r²SCAN is typically 20 to 40% too narrow, by our tests, and can be under half the real one."]}, "run_times": {"this_property": ["r²SCAN single point with band energies (10 atoms, 5×5×5 k-mesh, bands at 48 k-points): 11 s on 4 vCPUs (AMD EPYC).", "r²SCAN single point with band energies, 5 runs (10 atoms, 5×5×5 k-mesh): from 6 s (bands at 282 k-points) to 10 s (bands at 320 k-points) on 16 vCPUs (AMD EPYC), summing to 40 s.", "BoltzTraP2, band interpolation and Boltzmann transport (10 atoms, 4 bands, 804 irreducible k-points): 36 s on 4 vCPUs (AMD EPYC).", "Together these used 14 vCPU-minutes."]}}